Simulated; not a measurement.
{"formula": "AuSe2O5", "space_group": "C2/c", "property": "orbital make-up of the electronic states", "method": {"name": "r²SCAN+rVV10, with Löwdin's projections of the states", "program": "our DFT code", "known_error": "In our tests on 61 crystals, our DFT code and VASP agreed within 0.05 eV on a centre and 1 point on a share nine times in ten, but another choice of orbitals often changes a share by 10 to 60% of itself, and typically moves a centre by 0.1 eV, or by 0.3 for an early metal's d and 0.7 for a metal's p."}, "notes": ["Our DFT code projects the states on free atoms' orbitals, made orthogonal by Löwdin's method, and our own script averages over energy, so counts and shares are approximate.", "A shell's centre is the mean energy of the middle 80% of its filled states, over all its element's atoms, and its marks are the means around their 10% and 90% points. Its count includes its share of the bonds, so a formally empty shell has one too.", "What a shell has below the lowest energy that is counted, as in the 2s bands of N, O and F, is left out, so its count can be short.", "Energies are from the valence-band top, and states are counted down to −12 eV. A shell may have gaps between its marks, so its centre is a mean and needn't be a level. Weight in a distant band can pull a mark far out, and the centre too.", "The shares of the highest filled and the lowest empty state are means over any states that are degenerate with them. Those within 0.3 eV can differ, since a flatter band nearby can outweigh that state.", "The rest of the states lies in shells that aren't named, such as most elements' outer s, or in no orbital, as between the atoms. Most metals' empty p shells aren't projected on, so their neighbours' counts and shares take in part of that weight.", "These states are calculated without spin–orbit coupling, which would split Au 5d and Se 4p.", "The remaining notes are on the crystal's structure and ground state.", "Without a U, the gap in r²SCAN+rVV10 of a compound with moments on an open d shell can be several times too narrow.", "r²SCAN+rVV10 can choose the wrong magnetic order, or give one to a crystal that really has none."], "structure": {"cell": {"a": 12.244, "b": 5.807, "c": 7.086, "beta": 108.6}, "sites": [["Au", "4a", 0, 0, 0], ["Se", "8f", 0.1417, 0.4188, 0.326], ["O", "4e", 0, 0.5493, 0.25], ["O", "8f", 0.1324, 0.2423, 0.511], ["O", "8f", 0.1332, 0.2438, 0.1329]], "relaxed_in": "r²SCAN+rVV10", "starting_structure": "a guess, made by putting other elements into another crystal's structure, and relaxing or resizing it with learned potentials"}, "values": {"filled_shells": {"Au 5d": {"electrons_per_atom": 9.2, "centre_eV": -3.64, "lower_mark_eV": -6.3, "upper_mark_eV": -1.8}, "Se 4p": {"electrons_per_atom": 2.0, "centre_eV": -6.38, "lower_mark_eV": -8.6, "upper_mark_eV": -3.1}, "O 2p": {"electrons_per_atom": 4.7, "centre_eV": -4.58, "lower_mark_eV": -8.0, "upper_mark_eV": -2.3}}, "shares_within_0.3_eV_of_the_valence_band_top_percent": {"O 2p": 41, "Au 5d": 41, "Se 4p": 9, "the rest": 9}, "shares_within_0.3_eV_of_the_conduction_band_bottom_percent": {"Au 5d": 44, "O 2p": 36, "Se 4p": 9, "the rest": 10}, "shares_of_the_highest_filled_state_percent": {"O 2p": 46, "Au 5d": 39, "Se 4p": 7, "the rest": 8}, "shares_of_the_lowest_empty_state_percent": {"Au 5d": 47, "O 2p": 33, "Se 4p": 10, "the rest": 10}}, "ground_state": {"method": "r²SCAN+rVV10", "program": "our DFT code", "energy_above_hull_meV_per_atom": 56, "magnetic_order": "antiferromagnetic"}, "run_times": {"this_property": ["Our DFT code, r²SCAN+rVV10 single point with density of states (32 atoms, 75 k-points, 400-point k-mesh for the density of states, spin-polarised): 1.9 min on 16 vCPUs (AMD EPYC)."]}}